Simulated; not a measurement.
{"formula": "BaZn12", "space_group": "I4/mmm", "property": "Bader charges", "method": {"name": "r²SCAN, with Bader's analysis of the density", "program": "our DFT code", "known_error": "In our tests on over 100 crystals, our DFT code's and VASP's mean charges of an element differed by 0.01 e in the median, and by about 0.3 e at most, in perchlorates, where our DFT code's match a calculation with all the electrons."}, "notes": ["Sites are numbered by element in the order of the structure's list, and are given only where an element's atoms differ by 0.05 e or more.", "A Bader charge is not an oxidation state: in a salt it's usually smaller, and in an alloy it also counts how the atoms share the space.", "Our own script averages the atoms' charges, and gives any maximum of the density on a bond between two like atoms of a non-metal or metalloid to those atoms.", "Electrons between the atoms, as in an electride, count as an atom's unless the density has a maximum there."], "structure": {"cell": {"a": 9.175, "c": 5.132}, "sites": [["Ba", "2a", 0, 0, 0], ["Zn", "8f", 0.25, 0.25, 0.25], ["Zn", "8i", 0.359, 0, 0], ["Zn", "8j", 0.2573, 0.5, 0]], "relaxed_in": "r²SCAN", "starting_structure": "a guess, made by putting other elements into a structure that a learned potential had relaxed, and scaling its cell"}, "values": {"mean_charges_e": {"Ba": 1.09, "Zn": -0.09}, "charges_of_unlike_sites_e": {"Zn1": -0.11, "Zn2": -0.02, "Zn3": -0.14}, "mean_basin_volumes_Å3": {"Ba": 24.4, "Zn": 16.0}}, "ground_state": {"method": "r²SCAN", "program": "our DFT code", "energy_above_hull_meV_per_atom": 109, "magnetic_order": "none"}, "run_times": {"this_property": ["Our DFT code, r²SCAN single point with Bader charges (13 atoms, 500 k-points): 63 s on 4 vCPUs (Intel Xeon)."]}}